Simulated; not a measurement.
{"formula": "IrIn5", "space_group": "I4/mcm", "property": "orbital make-up of the electronic states", "method": {"name": "r²SCAN, with Löwdin's projections of the states", "program": "our DFT code", "known_error": "In our tests on 61 crystals, our DFT code and VASP agreed within 0.05 eV on a centre and 1 point on a share nine times in ten, but another choice of orbitals often changes a share by 10 to 60% of itself, and typically moves a centre by 0.1 eV, or by 0.3 for an early metal's d and 0.7 for a metal's p."}, "notes": ["Our DFT code projects the states on free atoms' orbitals, made orthogonal by Löwdin's method, and our own script averages over energy, so counts and shares are approximate.", "A shell's centre is the mean energy of the middle 80% of its filled states, over all its element's atoms, and its marks are the means around their 10% and 90% points. Its count includes its share of the bonds, so a formally empty shell has one too.", "Energies are from the Fermi level, and states are counted down to −12 eV, or −17 for In 5s and In 5p. A shell may have gaps between its marks, so its centre is a mean and needn't be a level. Weight in a distant band can pull a mark far out, and the centre too.", "Densities of states are of both spins, and are converged to about 5%, except beside narrow peaks and in dips. Those at the Fermi level are averaged over about 0.1 eV, so beside a steep edge they take in its tail.", "The rest of the states lies in shells that aren't named, such as most elements' outer s, or in no orbital, as between the atoms. Most metals' empty p shells aren't projected on, so their neighbours' counts and shares take in part of that weight.", "These states are calculated without spin–orbit coupling, which would split In 5p and Ir 5d."], "structure": {"cell": {"a": 7.148, "c": 10.635}, "sites": [["Ir", "4a", 0, 0, 0.25], ["In", "4c", 0, 0, 0], ["In", "16l", 0.1528, 0.6528, 0.1442]], "relaxed_in": "r²SCAN", "starting_structure": "a guess, made by putting other elements into a structure that a learned potential had relaxed, and scaling its cell"}, "values": {"filled_shells": {"Ir 5d": {"electrons_per_atom": 8.1, "centre_eV": -2.58, "lower_mark_eV": -4.4, "upper_mark_eV": -1.1}, "In 5s": {"electrons_per_atom": 1.1, "centre_eV": -5.48, "lower_mark_eV": -9.0, "upper_mark_eV": -1.3}, "In 5p": {"electrons_per_atom": 1.9, "centre_eV": -3.59, "lower_mark_eV": -8.0, "upper_mark_eV": -0.6}}, "states_at_the_fermi_level_per_eV_per_atom": 0.39, "mean_states_per_eV_per_atom_in_ranges_from_the_fermi_level": {"−1.5 to 0 eV": 0.52, "−0.3 to 0 eV": 0.4, "0 to 0.3 eV": 0.32, "0 to 1.5 eV": 0.24}, "shares_at_the_fermi_level_percent": {"In 5p": 64, "In 5s": 19, "Ir 5d": 13, "the rest": 4}, "states_at_the_fermi_level_per_eV_per_atom_of_its_element": {"Ir 5d": 0.31, "In 5s": 0.091, "In 5p": 0.3}}, "ground_state": {"method": "r²SCAN", "program": "our DFT code", "energy_above_hull_meV_per_atom": 12, "magnetic_order": "none"}, "notes_on_the_results": {"notes": ["Within 1.5 eV of the Fermi level the density of states, per eV and atom and averaged over about 0.1 eV, is highest (0.65) at −1.20 eV. Within 1.5 eV of the Fermi level it is lowest (0.13) at +0.85 eV."]}, "run_times": {"this_property": ["Our DFT code, r²SCAN single point with density of states (12 atoms, 7×7×7 k-mesh, 13×13×13 k-mesh for the density of states): 34 s on 16 vCPUs (Intel Xeon)."]}}